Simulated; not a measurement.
{"material": "P6₃/mmc WSe₂(0001) on P4mm PbTiO₃(100)", "family": "junctions of semiconductors and insulators", "design": {"substrate": "PbTiO3", "film": "WSe2", "fit": 1}, "method": "One abrupt interface between two stoichiometric slabs in vacuum, at 0 K, with the film strained to the substrate. Indices are on the axes of each space group's standard setting. Each crystal was relaxed beforehand in r²SCAN+rVV10 in VASP. The learned potential PET-MAD ranked its faces and endings, and with D3 chose the arrangement, and but for magnetic metals and some other magnets set the film's thinning and inner displacements and each slab's far face, which DFT holds as they are. r²SCAN+rVV10 in our DFT code (PAW, 480 eV, dipole correction) relaxed up to 6 Å on each side of the interface, and the same atoms of each slab alone, for up to three pairs of endings. The values are those of the pair with the highest work of separation less the cost of its two cuts, which is the potential's less what the bare slabs gain in DFT. Band edges are those of the unstrained bulk crystals in HSE06, plus any spin–orbit shift from r²SCAN in VASP, lined up by the atoms' potentials in each slab's middle, and followed to the interface along any field there.", "check_against_measurements": {"summary": "The valence offsets were compared with published measurements on 103 pairs, whatever face was measured, and the conduction offsets on 40, many of them derived from measured gaps. They were 0.91 and 0.93 eV off (root mean square). Half of the valence offsets were within 0.38 eV, but 19 missed by over 1 eV, and the worst by 3.9 eV. Sorted afterwards, those with a face that is said to be made neutral by a partly filled plane, or with a warning of a field, did no better than predicting no change, and those with a gap of over 6 eV were about 1.2 eV off. The work and the dipole are unchecked. About a fifth of the library was added after this comparison: most of its magnets, ordered alloys and semimetals, every crystal of over 24 atoms, and those with Pr, Nd or a noble gas.", "properties": {"valence offset": {"bar": "missed, with a mean error in a change of 0.92 eV, against a bar of 0.35 and 1.76 for predicting no change", "least_change_taken_as_resolved": "0.95 eV"}, "conduction offset": {"bar": "missed, with a mean error in a change of 0.70 eV, against a bar of 0.35 and 1.42 for predicting no change", "least_change_taken_as_resolved": "0.95 eV"}}}, "warnings": ["Nothing tests how far the two crystals would react in time, or whether this interface could be grown. Other faces, endings or oxygen contents can give very different values."], "caution": "Some of these results are doubtful; see the notes after them.", "substrate": {"formula": "PbTiO3", "space_group": "P4mm", "lattice_lengths_A": [3.895, 3.895, 4.133], "face": "(100)", "cells_in_the_ending": 1, "outer_planes_before_relaxing": "TiO₂, PbO at 1.9 Å", "on_the_relaxed_bare_face": "each element's outermost atom lies at a depth of 0.0 Å for O, 0.2 Å for Ti and 1.8 Å for Pb", "hse06_gap_eV": 2.86, "r2scan_rvv10_gap_without_spin_orbit_coupling_eV": 2.0, "spin_orbit_coupling_included": true, "bare_ionisation_energy_eV": 6.13, "bare_electron_affinity_eV": 3.27}, "film": {"formula": "WSe2", "space_group": "P6_3/mmc", "lattice_lengths_A": [3.299, 3.299, 13.083], "face": "(0001)", "cells_in_the_ending": 1, "outer_planes_before_relaxing": "Se, W at 1.7 Å", "on_the_relaxed_bare_face": "each element's outermost atom lies at a depth of 0.0 Å for Se and 1.6 Å for W", "note": "The lattice lengths are the unstrained crystal's, and the bare levels the strained film's.", "hse06_gap_eV": 1.42, "r2scan_rvv10_gap_without_spin_orbit_coupling_eV": 1.12, "spin_orbit_coupling_included": true, "bare_ionisation_energy_eV": 5.17, "bare_electron_affinity_eV": 3.75}, "fit": "5 cells of WSe₂(0001) on 3 of PbTiO₃(100), with [1-100] along [011], in 48.3 Å² and 135 atoms; the film is strained by +4.9% and −2.3% in the plane and −0.2% along its normal", "values": {"valence_offset_eV": 0.76, "conduction_offset_eV": -0.68, "work_of_separation_J_per_m2": 0.49, "shortest_distance_across_A": 2.97, "interface_dipole_eV": -0.2, "alignment": "straddling (type I), with the lower conduction edge in WSe₂ and the higher valence edge in WSe₂"}, "standard_errors": {}, "definitions": {"valence_offset_eV": "The film's valence edge less the substrate's.", "conduction_offset_eV": "The film's conduction edge less the substrate's.", "work_of_separation_J_per_m2": "The energy to part the interface into two relaxed slabs, with the film still strained.", "shortest_distance_across_A": "The shortest distance between an atom of the substrate and one of the film.", "interface_dipole_eV": "How far joining raises the film's levels against the substrate's, from where a common vacuum level puts them."}, "search": ["the learned potential PET-MAD, with D3's dispersion, relaxed 32 placings of 2 pairs of endings, and has a work of separation of 0.49 J/m² for this one", "PbTiO₃ ends, before relaxing and in one cell of its face, in TiO₂, PbO at 1.9 Å", "WSe₂ ends, before relaxing and in one cell of its face, in Se, W at 1.7 Å"], "other_endings": ["in the same DFT with PbTiO₃ ending in PbO, TiO₂ at 1.9 Å, which ranks 0.12 J/m² behind: valence offset +0.00 eV, conduction offset −1.44 eV, dipole +0.04 eV and work of separation 0.37 J/m², with a bare ionisation energy of 5.13 eV for PbTiO₃ and Se–Pb nearest across (its joined cell's furthest atom, of Se, moved 1.80 Å; less sure, for a rearranged joined cell and a rearranged bare slab)"], "bonding": "shortest distance across 2.97 Å (Se–Ti, the film's atom first); contacts within 1.17 times their covalent radii and 0.7 Å of both atoms' shortest: Se–Ti 6.2 per nm² at 2.97–3.24 Å", "structure": {"cell_A": [[3.895, 4.133, 0.0], [-7.791, 4.133, 0.0], [0.0, 0.0, 57.6]], "symbols": "Pb O Ti O O Pb O Ti O O Pb O Ti O O Pb O Ti O O Pb O Ti O O Pb O Ti O O Pb O Ti O O Pb O Ti O O Pb O Ti O O Pb O Ti O O Pb O Ti O O Pb O Ti O O Pb O Ti O O Pb O Ti O O Pb O Ti O O Se W Se Se W Se Se W Se Se W Se Se W Se Se W Se Se W Se Se W Se Se W Se Se W Se Se W Se Se W Se Se W Se Se W Se Se W Se Se W Se Se W Se Se W Se Se W Se Se W Se", "substrate_atoms": 75, "positions_from_the_learned_potential_A": [[-3.89, 3.96, 7.17], [-1.95, 6.71, 7.15], [-1.94, 6.35, 9.0], [-1.95, 4.57, 9.02], [-3.9, 6.71, 9.03], [-3.89, 4.12, 11.03], [-1.95, 6.69, 11.01], [-1.95, 6.36, 12.94], [-1.95, 4.58, 12.94], [-3.9, 6.68, 12.94], [-3.9, 4.15, 14.89], [-1.95, 6.68, 14.89], [-1.95, 6.36, 16.84], [-1.95, 4.58, 16.84], [-3.9, 6.68, 16.84], [-3.9, 4.15, 18.78], [-1.95, 6.68, 18.78], [-1.95, 6.36, 20.7], [-1.95, 4.6, 20.72], [-3.89, 6.68, 20.71], [-3.88, 4.19, 22.81], [-1.95, 6.66, 22.68], [-1.95, 6.35, 24.5], [-1.95, 4.58, 24.53], [-3.88, 6.63, 24.65], [-3.89, 8.09, 7.17], [1.95, 2.58, 7.15], [1.95, 2.21, 9.0], [-5.85, 4.57, 9.02], [-0.0, 2.58, 9.03], [-3.89, 8.25, 11.03], [1.94, 2.56, 11.01], [1.95, 2.23, 12.94], [-5.84, 4.58, 12.94], [0.0, 2.54, 12.94], [0.0, 0.02, 14.89], [1.95, 2.54, 14.89], [1.95, 2.23, 16.84], [-5.84, 4.58, 16.84], [0.0, 2.54, 16.84], [0.0, 0.02, 18.78], [1.95, 2.54, 18.78], [1.95, 2.22, 20.71], [-5.85, 4.59, 20.71], [0.0, 2.55, 20.72], [0.0, 0.07, 22.82], [1.96, 2.52, 22.68], [1.94, 2.24, 24.52], [-5.84, 4.61, 24.59], [-0.01, 2.5, 24.6], [0.01, 3.96, 7.17], [-1.95, 2.58, 7.15], [-1.94, 2.21, 9.0], [1.94, 4.57, 9.02], [-3.9, 2.58, 9.03], [0.01, 4.12, 11.03], [-1.95, 2.56, 11.01], [-1.95, 2.23, 12.94], [1.95, 4.58, 12.94], [-3.9, 2.54, 12.94], [-0.0, 4.15, 14.89], [-1.95, 2.54, 14.89], [-1.95, 2.23, 16.84], [1.95, 4.58, 16.84], [-3.9, 2.54, 16.84], [-0.0, 4.15, 18.78], [-1.95, 2.54, 18.78], [-1.95, 2.22, 20.71], [1.95, 4.59, 20.71], [-3.89, 2.55, 20.71], [-0.01, 4.18, 22.79], [-1.96, 2.51, 22.67], [-1.95, 2.21, 24.52], [1.96, 4.58, 24.56], [-3.89, 2.51, 24.64], [-5.88, 5.21, 50.45], [0.09, 1.65, 48.8], [-5.88, 5.21, 47.15], [0.07, 1.71, 43.82], [-5.9, 5.27, 42.16], [0.07, 1.71, 40.51], [-5.9, 5.26, 37.29], [0.07, 1.7, 35.63], [-5.9, 5.26, 33.98], [1.36, 3.05, 30.75], [-4.58, 6.6, 29.14], [1.4, 3.02, 27.47], [-3.55, 2.73, 50.45], [-5.37, 3.3, 48.8], [-3.54, 2.73, 47.15], [-5.39, 3.36, 43.82], [-3.56, 2.79, 42.16], [-5.39, 3.36, 40.51], [-3.56, 2.78, 37.29], [-5.38, 3.36, 35.63], [-3.56, 2.78, 33.98], [-4.08, 4.7, 30.79], [-2.27, 4.14, 29.13], [-4.09, 4.7, 27.49], [-2.77, 6.04, 50.45], [-4.59, 6.61, 48.8], [-2.77, 6.04, 47.15], [-4.61, 6.67, 43.82], [-2.78, 6.09, 42.16], [-4.61, 6.67, 40.51], [-2.78, 6.09, 37.29], [-4.61, 6.66, 35.63], [-2.78, 6.09, 33.98], [-7.21, 3.88, 30.78], [-5.38, 3.32, 29.15], [-7.19, 3.86, 27.49], [2.68, 4.38, 50.45], [0.87, 4.96, 48.8], [2.69, 4.38, 47.15], [0.84, 5.02, 43.82], [2.67, 4.44, 42.16], [0.85, 5.02, 40.51], [2.67, 4.44, 37.29], [0.85, 5.01, 35.63], [2.67, 4.44, 33.98], [-1.75, 2.21, 30.74], [0.08, 1.64, 29.11], [-1.75, 2.24, 27.47], [-0.43, 3.56, 50.45], [-2.25, 4.13, 48.8], [-0.43, 3.56, 47.15], [-2.27, 4.19, 43.82], [-0.45, 3.61, 42.16], [-2.27, 4.19, 40.51], [-0.45, 3.61, 37.29], [-2.27, 4.18, 35.63], [-0.45, 3.61, 33.98], [-0.96, 5.52, 30.76], [0.85, 4.95, 29.1], [-1.0, 5.55, 27.49]], "relaxed_positions_A": [[-3.89, 3.96, 7.17], [-1.95, 6.71, 7.15], [-1.94, 6.35, 9.0], [-1.95, 4.57, 9.02], [-3.9, 6.71, 9.03], [-3.89, 4.12, 11.03], [-1.95, 6.69, 11.01], [-1.95, 6.36, 12.94], [-1.95, 4.58, 12.94], [-3.9, 6.68, 12.94], [-3.9, 4.15, 14.89], [-1.95, 6.68, 14.89], [-1.95, 6.36, 16.84], [-1.95, 4.58, 16.84], [-3.9, 6.68, 16.84], [-3.9, 4.15, 18.78], [-1.95, 6.68, 18.78], [-1.95, 6.36, 20.69], [-1.95, 4.59, 20.73], [-3.89, 6.67, 20.72], [-3.9, 4.21, 22.82], [-1.95, 6.65, 22.69], [-1.95, 6.36, 24.49], [-1.96, 4.59, 24.55], [-3.89, 6.65, 24.67], [-3.89, 8.09, 7.17], [1.95, 2.58, 7.15], [1.95, 2.21, 9.0], [-5.85, 4.57, 9.02], [-0.0, 2.58, 9.03], [-3.89, 8.25, 11.03], [1.94, 2.56, 11.01], [1.95, 2.23, 12.94], [-5.84, 4.58, 12.94], [0.0, 2.54, 12.94], [0.0, 0.02, 14.89], [1.95, 2.54, 14.89], [1.95, 2.23, 16.84], [-5.84, 4.58, 16.84], [0.0, 2.54, 16.84], [0.0, 0.02, 18.78], [1.95, 2.54, 18.78], [1.95, 2.22, 20.7], [-5.84, 4.59, 20.73], [0.0, 2.54, 20.74], [0.0, 0.08, 22.82], [1.96, 2.52, 22.68], [1.94, 2.26, 24.51], [-5.84, 4.62, 24.59], [-0.01, 2.51, 24.61], [0.01, 3.96, 7.17], [-1.95, 2.58, 7.15], [-1.94, 2.21, 9.0], [1.94, 4.57, 9.02], [-3.9, 2.58, 9.03], [0.01, 4.12, 11.03], [-1.95, 2.56, 11.01], [-1.95, 2.23, 12.94], [1.95, 4.58, 12.94], [-3.9, 2.54, 12.94], [0.0, 4.15, 14.89], [-1.95, 2.54, 14.89], [-1.95, 2.23, 16.84], [1.95, 4.58, 16.84], [-3.9, 2.54, 16.84], [0.0, 4.15, 18.78], [-1.95, 2.54, 18.78], [-1.95, 2.22, 20.7], [1.95, 4.59, 20.72], [-3.9, 2.54, 20.72], [-0.01, 4.19, 22.77], [-1.96, 2.52, 22.68], [-1.95, 2.23, 24.51], [1.94, 4.6, 24.57], [-3.9, 2.53, 24.66], [-5.9, 5.34, 50.54], [0.07, 1.78, 48.89], [-5.9, 5.33, 47.24], [0.05, 1.84, 43.91], [-5.91, 5.39, 42.26], [0.05, 1.84, 40.6], [-5.91, 5.39, 37.38], [0.05, 1.83, 35.72], [-5.91, 5.39, 34.07], [1.38, 3.06, 30.75], [-4.57, 6.61, 29.12], [1.41, 3.04, 27.46], [-3.56, 2.86, 50.54], [-5.38, 3.43, 48.89], [-3.56, 2.86, 47.24], [-5.4, 3.49, 43.91], [-3.58, 2.91, 42.26], [-5.4, 3.49, 40.6], [-3.58, 2.91, 37.38], [-5.4, 3.48, 35.72], [-3.58, 2.91, 34.07], [-4.06, 4.71, 30.78], [-2.26, 4.15, 29.12], [-4.07, 4.71, 27.46], [-2.78, 6.16, 50.54], [-4.6, 6.73, 48.89], [-2.78, 6.16, 47.24], [-4.62, 6.79, 43.91], [-2.8, 6.22, 42.26], [-4.62, 6.79, 40.6], [-2.8, 6.22, 37.38], [-4.62, 6.79, 35.72], [-2.8, 6.21, 34.07], [-7.19, 3.9, 30.77], [-5.36, 3.32, 29.13], [-7.18, 3.88, 27.47], [2.67, 4.51, 50.54], [0.85, 5.08, 48.89], [2.67, 4.51, 47.24], [0.83, 5.14, 43.91], [2.65, 4.57, 42.26], [0.83, 5.14, 40.6], [2.66, 4.56, 37.38], [0.83, 5.14, 35.72], [2.66, 4.56, 34.07], [-1.73, 2.23, 30.75], [0.1, 1.65, 29.1], [-1.74, 2.25, 27.46], [-0.45, 3.68, 50.54], [-2.27, 4.25, 48.89], [-0.44, 3.68, 47.24], [-2.29, 4.32, 43.91], [-0.46, 3.74, 42.26], [-2.28, 4.32, 40.6], [-0.46, 3.74, 37.38], [-2.28, 4.31, 35.72], [-0.46, 3.74, 34.07], [-0.94, 5.54, 30.76], [0.87, 4.96, 29.09], [-0.97, 5.55, 27.48]], "largest_force_eV_per_A": 0.059}, "notes_on_the_results": {"warnings": ["The joined cell has rearranged, moving an atom of Se in WSe₂ by 1.8 Å, and another search could end elsewhere.", "Alone, the slab of WSe₂ has rearranged, moving an atom of W by 1.9 Å, much as in the joined cell. Its bare levels are that slab's, and the work is measured against it."]}, "run_times": ["structure search with the learned potential PET-MAD and D3 (135 atoms): 416 s on 16 vCPUs (AMD EPYC).", "r²SCAN+rVV10 potentials and edges of a bulk crystal in our DFT code, 2 runs (5 to 6 atoms): 4 to 6 s each on 16 vCPUs (AMD EPYC).", "HSE06 band edges of a bulk crystal in our DFT code, 2 runs (5 to 6 atoms): 10 to 15 s each on 16 vCPUs (AMD EPYC).", "r²SCAN+rVV10 relaxation of a slab in our DFT code, 5 runs (60 to 135 atoms): 32 to 924 s each on 16 vCPUs (AMD EPYC, Intel Xeon).", "r²SCAN+rVV10 single point of a slab in our DFT code, 5 runs (60 to 135 atoms): 37 to 336 s each on 16 vCPUs (AMD EPYC)."]}